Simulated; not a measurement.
{"material": "R-3c TeO₃(01-12) on Pna2₁ CdP₂(010)", "family": "junctions of semiconductors and insulators", "design": {"substrate": "CdP2", "film": "TeO3", "fit": 1}, "method": "One abrupt interface between two stoichiometric slabs in vacuum, at 0 K, with the film strained to the substrate. Indices are on the axes of each space group's standard setting. Each crystal was relaxed beforehand in r²SCAN+rVV10 in VASP. The learned potential PET-MAD ranked its faces and endings, and with D3 chose the arrangement, and but for magnetic metals and some other magnets set the film's thinning and inner displacements and each slab's far face, which DFT holds as they are. r²SCAN+rVV10 in our DFT code (PAW, 480 eV, dipole correction) relaxed up to 6 Å on each side of the interface, and the same atoms of each slab alone, for up to three pairs of endings. The values are those of the pair with the highest work of separation less the cost of its two cuts, which is the potential's less what the bare slabs gain in DFT. Band edges are those of the unstrained bulk crystals in HSE06, plus any spin–orbit shift from r²SCAN in VASP, lined up by the atoms' potentials in each slab's middle, and followed to the interface along any field there.", "check_against_measurements": {"summary": "The valence offsets were compared with published measurements on 103 pairs, whatever face was measured, and the conduction offsets on 40, many of them derived from measured gaps. They were 0.91 and 0.93 eV off (root mean square). Half of the valence offsets were within 0.38 eV, but 19 missed by over 1 eV, and the worst by 3.9 eV. Sorted afterwards, those with a face that is said to be made neutral by a partly filled plane, or with a warning of a field, did no better than predicting no change, and those with a gap of over 6 eV were about 1.2 eV off. The work and the dipole are unchecked. About a fifth of the library was added after this comparison: most of its magnets, ordered alloys and semimetals, every crystal of over 24 atoms, and those with Pr, Nd or a noble gas.", "properties": {"valence offset": {"bar": "missed, with a mean error in a change of 0.92 eV, against a bar of 0.35 and 1.76 for predicting no change", "least_change_taken_as_resolved": "0.95 eV"}, "conduction offset": {"bar": "missed, with a mean error in a change of 0.70 eV, against a bar of 0.35 and 1.42 for predicting no change", "least_change_taken_as_resolved": "0.95 eV"}}}, "known_limit": "Our DFT code often warns that a k-mesh, which is shifted off Γ, lacks the crystal's symmetry. For 107 bulk crystals with that warning, the HSE06 gaps were within 0.1 eV of VASP's. Its effect on the slabs is untested.", "warnings": ["Nothing tests how far the two crystals would react in time, or whether this interface could be grown. Other faces, endings or oxygen contents can give very different values."], "caution": "Some of these results are doubtful; see the notes after them.", "substrate": {"formula": "CdP2", "space_group": "Pna2_1", "lattice_lengths_A": [9.919, 5.402, 5.17], "face": "(010)", "cells_in_the_ending": 1, "outer_planes_before_relaxing": "Cd, P at 0.9 Å, P at 1.8 Å, CdP at 2.6 Å (the cut goes through a plane of P₂, and leaves it partly filled, with P)", "on_the_relaxed_bare_face": "each element's outermost atom lies at a depth of 0.0 Å for P and 0.9 Å for Cd", "hse06_gap_eV": 2.12, "r2scan_rvv10_gap_without_spin_orbit_coupling_eV": 1.6, "spin_orbit_coupling_included": true, "bare_ionisation_energy_eV": 5.74, "bare_electron_affinity_eV": 3.62}, "film": {"formula": "TeO3", "space_group": "R-3c", "lattice_lengths_A": [4.883, 4.883, 13.041], "face": "(01-12)", "cells_in_the_ending": 1, "outer_planes_before_relaxing": "O, O₂ at 1.3 Å, Te₂ at 1.8 Å, O₂ at 2.3 Å (the cut goes through a plane of O₂, and leaves it partly filled, with O)", "on_the_relaxed_bare_face": "each element's outermost atom lies at a depth of 0.0 Å for O and 1.7 Å for Te", "note": "The lattice lengths are the unstrained crystal's, and the bare levels the strained film's.", "hse06_gap_eV": 3.15, "r2scan_rvv10_gap_without_spin_orbit_coupling_eV": 2.13, "spin_orbit_coupling_included": true, "bare_ionisation_energy_eV": 11.21, "bare_electron_affinity_eV": 8.06}, "fit": "2 cells of TeO₃(01-12) on 1 of CdP₂(010), with [01-1-1] along [001], in 51.3 Å² and 138 atoms; the film is strained by +1.6% and −0.2% in the plane and −0.2% along its normal", "values": {"valence_offset_eV": -1.76, "conduction_offset_eV": -0.74, "work_of_separation_J_per_m2": 2.27, "shortest_distance_across_A": 1.59, "interface_dipole_eV": 3.7, "alignment": "staggered (type II), with the lower conduction edge in TeO₃ and the higher valence edge in CdP₂"}, "standard_errors": {}, "definitions": {"valence_offset_eV": "The film's valence edge less the substrate's.", "conduction_offset_eV": "The film's conduction edge less the substrate's.", "work_of_separation_J_per_m2": "The energy to part the interface into two relaxed slabs, with the film still strained.", "shortest_distance_across_A": "The shortest distance between an atom of the substrate and one of the film.", "interface_dipole_eV": "How far joining raises the film's levels against the substrate's, from where a common vacuum level puts them."}, "search": ["the learned potential PET-MAD, with D3's dispersion, relaxed 32 placings, and has a work of separation of 2.33 J/m² for this one", "CdP₂ ends, before relaxing and in one cell of its face, in Cd, P at 0.9 Å, P at 1.8 Å, CdP at 2.6 Å (the cut goes through a plane of P₂, and leaves it partly filled, with P)", "TeO₃ ends, before relaxing and in one cell of its face, in O, O₂ at 1.3 Å, Te₂ at 1.8 Å, O₂ at 2.3 Å (the cut goes through a plane of O₂, and leaves it partly filled, with O)"], "other_endings": [], "bonding": "shortest distance across 1.59 Å (O–P, the film's atom first); contacts within 1.17 times their covalent radii and 0.7 Å of both atoms' shortest: O–P 1.9 per nm² at 1.59 Å, O–Cd 3.9 per nm² at 2.14–2.20 Å, Te–P 1.9 per nm² at 2.84 Å", "structure": {"cell_A": [[5.17, 0.0, 0.0], [0.0, 9.919, 0.0], [0.0, 0.0, 53.76]], "symbols": "Cd P P P Cd P P Cd P P Cd P P Cd P P Cd P P Cd P P Cd P P Cd P P Cd P P Cd P P Cd P P Cd P P P Cd O O O Te Te O O O O O O Te Te O O O O O O Te Te O O O O O O Te Te O O O O O O Te Te O O O O O O Te Te O O O O O O Te Te O O O O O O Te Te O O O O O O Te Te O O O O O O Te Te O O O O O O Te Te O O O O O O Te Te O O O", "substrate_atoms": 42, "positions_from_the_learned_potential_A": [[5.04, 1.21, 6.57], [3.16, 9.59, 6.99], [1.86, 1.17, 8.05], [4.42, 8.57, 8.45], [2.39, 3.35, 9.22], [0.7, 9.91, 9.49], [0.67, 5.18, 9.61], [2.64, 8.37, 10.32], [4.42, 3.81, 10.66], [1.77, 6.15, 11.22], [5.16, 1.51, 11.47], [3.34, 4.93, 12.18], [3.36, 9.86, 12.39], [0.0, 6.48, 13.08], [1.79, 1.19, 13.3], [4.38, 8.73, 13.94], [2.59, 3.44, 14.16], [0.77, 0.06, 14.84], [0.77, 5.02, 15.09], [2.59, 8.4, 15.78], [4.38, 3.77, 16.0], [1.79, 6.15, 16.64], [0.0, 1.52, 16.86], [3.36, 4.9, 17.55], [3.36, 9.86, 17.8], [0.0, 6.48, 18.48], [1.79, 1.19, 18.7], [4.38, 8.73, 19.34], [2.59, 3.44, 19.56], [0.81, 9.91, 20.2], [0.87, 5.15, 20.6], [2.63, 8.3, 21.19], [4.34, 4.06, 21.44], [1.79, 6.21, 22.27], [4.83, 1.61, 21.71], [3.56, 5.16, 23.15], [3.16, 0.1, 23.0], [0.13, 6.97, 24.27], [1.8, 1.79, 23.16], [4.37, 9.4, 24.71], [0.36, 1.35, 24.73], [3.35, 3.13, 24.8], [0.58, 0.08, 47.19], [1.49, 7.68, 45.89], [4.05, 8.34, 45.99], [0.51, 9.38, 45.51], [3.08, 1.96, 45.16], [4.69, 1.02, 44.8], [2.2, 0.29, 44.89], [2.94, 7.7, 43.48], [0.36, 8.71, 43.64], [3.74, 0.38, 42.28], [1.17, 1.09, 42.32], [2.79, 1.96, 41.72], [0.21, 9.4, 41.8], [1.86, 8.54, 41.28], [4.41, 7.81, 41.24], [0.12, 0.19, 39.97], [2.58, 1.25, 39.98], [0.85, 7.78, 38.67], [3.47, 8.51, 38.71], [5.09, 9.4, 38.2], [2.5, 1.96, 38.2], [4.15, 1.1, 37.74], [1.54, 0.37, 37.69], [2.42, 7.63, 36.43], [4.88, 8.69, 36.44], [3.14, 0.34, 35.12], [0.59, 1.07, 35.17], [2.21, 1.96, 34.66], [4.8, 9.4, 34.66], [1.28, 8.54, 34.19], [3.83, 7.81, 34.15], [4.71, 0.19, 32.89], [2.01, 1.25, 32.89], [0.27, 7.78, 31.58], [2.89, 8.51, 31.63], [4.51, 9.4, 31.12], [1.92, 1.95, 31.13], [3.54, 1.06, 30.58], [0.96, 0.37, 30.56], [1.82, 7.66, 29.3], [4.36, 8.65, 29.32], [2.5, 0.27, 28.09], [5.07, 1.04, 28.06], [1.58, 1.9, 27.63], [4.16, 9.32, 27.57], [0.61, 8.48, 26.95], [3.19, 7.75, 26.92], [1.43, 1.0, 25.85], [0.58, 5.04, 47.19], [1.49, 2.72, 45.89], [4.05, 3.38, 45.99], [0.51, 4.42, 45.51], [3.08, 6.92, 45.16], [4.69, 5.98, 44.8], [2.2, 5.25, 44.89], [2.94, 2.74, 43.48], [0.36, 3.75, 43.64], [3.74, 5.34, 42.28], [1.17, 6.04, 42.32], [2.79, 6.92, 41.72], [0.21, 4.44, 41.8], [1.86, 3.58, 41.28], [4.41, 2.85, 41.24], [0.12, 5.15, 39.97], [2.58, 6.21, 39.98], [0.85, 2.82, 38.67], [3.47, 3.55, 38.71], [5.09, 4.44, 38.2], [2.5, 6.92, 38.2], [4.15, 6.06, 37.74], [1.54, 5.33, 37.69], [2.42, 2.67, 36.43], [4.88, 3.73, 36.44], [3.14, 5.3, 35.12], [0.59, 6.03, 35.17], [2.21, 6.92, 34.66], [4.8, 4.44, 34.66], [1.28, 3.58, 34.19], [3.83, 2.85, 34.15], [4.71, 5.15, 32.89], [2.01, 6.21, 32.89], [0.27, 2.82, 31.58], [2.89, 3.55, 31.63], [4.51, 4.44, 31.1], [1.92, 6.91, 31.1], [3.56, 6.03, 30.6], [0.98, 5.3, 30.58], [1.8, 2.68, 29.34], [4.37, 3.74, 29.26], [2.47, 5.3, 28.16], [5.09, 6.17, 28.24], [1.56, 6.85, 27.55], [4.21, 4.58, 27.54], [0.66, 3.38, 26.92], [3.19, 2.66, 26.91], [1.35, 6.14, 25.8]], "relaxed_positions_A": [[5.04, 1.21, 6.57], [3.16, 9.59, 6.99], [1.86, 1.17, 8.05], [4.42, 8.57, 8.45], [2.39, 3.35, 9.22], [0.7, 9.91, 9.49], [0.67, 5.18, 9.61], [2.64, 8.37, 10.32], [4.42, 3.81, 10.66], [1.77, 6.15, 11.22], [5.16, 1.51, 11.47], [3.34, 4.93, 12.18], [3.36, 9.86, 12.39], [0.0, 6.48, 13.08], [1.79, 1.19, 13.3], [4.38, 8.73, 13.94], [2.59, 3.44, 14.16], [0.77, 0.06, 14.84], [0.77, 5.02, 15.09], [2.59, 8.4, 15.78], [4.38, 3.77, 16.0], [1.79, 6.15, 16.64], [0.0, 1.52, 16.86], [3.36, 4.9, 17.55], [3.36, 9.86, 17.8], [0.0, 6.48, 18.48], [1.79, 1.19, 18.7], [4.38, 8.73, 19.34], [2.59, 3.44, 19.56], [0.79, 9.93, 20.22], [0.86, 5.14, 20.61], [2.61, 8.32, 21.16], [4.34, 4.03, 21.45], [1.8, 6.22, 22.25], [4.82, 1.59, 21.8], [3.55, 5.15, 23.15], [3.14, 0.03, 23.09], [0.17, 6.9, 24.26], [1.85, 1.77, 23.21], [4.44, 9.39, 24.75], [0.39, 1.36, 24.77], [3.37, 3.17, 24.82], [0.61, 0.01, 47.2], [1.52, 7.61, 45.91], [4.08, 8.27, 46.0], [0.54, 9.31, 45.52], [3.11, 1.89, 45.18], [4.71, 0.95, 44.81], [2.23, 0.22, 44.9], [2.97, 7.63, 43.49], [0.39, 8.64, 43.65], [3.77, 0.31, 42.29], [1.2, 1.02, 42.33], [2.82, 1.89, 41.74], [0.24, 9.33, 41.81], [1.89, 8.47, 41.29], [4.44, 7.75, 41.25], [0.15, 0.12, 39.99], [2.61, 1.18, 39.99], [0.88, 7.72, 38.68], [3.49, 8.44, 38.73], [5.12, 9.33, 38.22], [2.53, 1.89, 38.22], [4.18, 1.03, 37.75], [1.57, 0.31, 37.71], [2.44, 7.56, 36.44], [4.91, 8.62, 36.45], [3.17, 0.28, 35.14], [0.62, 1.0, 35.18], [2.24, 1.9, 34.68], [4.83, 9.33, 34.68], [1.31, 8.47, 34.21], [3.86, 7.75, 34.17], [4.74, 0.12, 32.9], [2.03, 1.18, 32.91], [0.3, 7.72, 31.6], [2.92, 8.44, 31.64], [4.53, 9.32, 31.13], [1.95, 1.89, 31.15], [3.55, 0.98, 30.64], [0.97, 0.31, 30.61], [1.85, 7.58, 29.35], [4.39, 8.61, 29.35], [2.56, 0.23, 28.1], [5.12, 0.98, 28.09], [1.62, 1.85, 27.66], [4.2, 9.28, 27.59], [0.65, 8.41, 27.04], [3.21, 7.71, 26.98], [1.45, 0.97, 25.89], [0.61, 4.97, 47.2], [1.52, 2.65, 45.91], [4.08, 3.31, 46.0], [0.54, 4.35, 45.52], [3.11, 6.85, 45.18], [4.71, 5.91, 44.81], [2.23, 5.18, 44.9], [2.97, 2.67, 43.49], [0.39, 3.68, 43.65], [3.77, 5.27, 42.29], [1.2, 5.98, 42.33], [2.82, 6.85, 41.74], [0.24, 4.37, 41.81], [1.89, 3.51, 41.29], [4.44, 2.79, 41.25], [0.15, 5.08, 39.99], [2.61, 6.14, 39.99], [0.88, 2.76, 38.68], [3.49, 3.48, 38.73], [5.12, 4.38, 38.22], [2.53, 6.85, 38.22], [4.18, 5.99, 37.75], [1.57, 5.27, 37.71], [2.44, 2.6, 36.44], [4.91, 3.66, 36.45], [3.17, 5.24, 35.14], [0.62, 5.96, 35.18], [2.24, 6.86, 34.68], [4.83, 4.37, 34.68], [1.31, 3.51, 34.21], [3.86, 2.79, 34.17], [4.74, 5.08, 32.9], [2.03, 6.14, 32.91], [0.3, 2.76, 31.6], [2.92, 3.48, 31.64], [4.54, 4.37, 31.11], [1.94, 6.85, 31.11], [3.57, 5.96, 30.65], [1.0, 5.25, 30.64], [1.83, 2.59, 29.38], [4.39, 3.72, 29.29], [2.52, 5.25, 28.19], [5.14, 6.09, 28.27], [1.6, 6.79, 27.58], [4.24, 4.53, 27.54], [0.67, 3.33, 27.01], [3.2, 2.65, 26.95], [1.37, 6.1, 25.84]], "largest_force_eV_per_A": 0.074}, "notes_on_the_results": {"warnings": ["Alone, the slab of CdP₂ has states deep in its gap, as a face that isn't fully reconstructed does. Its bare levels, the dipole and the work may therefore be far from a real surface's, and so may the line-up where the crystals hardly bond.", "Alone, the slab of TeO₃ has states deep in its gap, as a face that isn't fully reconstructed does. Its bare levels, the dipole and the work may therefore be far from a real surface's, and so may the line-up where the crystals hardly bond.", "The joined cell has rearranged, moving an atom of Cd in CdP₂ by 5.1 Å, and another search could end elsewhere.", "Alone, the slab of CdP₂ has rearranged, moving an atom of Cd by 4.8 Å. Its bare levels are that slab's, and the work is measured against it."]}, "run_times": ["structure search with the learned potential PET-MAD and D3 (138 atoms): 548 s on 16 vCPUs (AMD EPYC).", "r²SCAN+rVV10 potentials and edges of a bulk crystal in our DFT code, 2 runs (8 to 12 atoms): 7 s each on 16 vCPUs (AMD EPYC, Intel Xeon).", "HSE06 band edges of a bulk crystal in our DFT code, 2 runs (8 to 12 atoms): 11 to 13 s each on 16 vCPUs (AMD EPYC).", "r²SCAN+rVV10 relaxation of a slab in our DFT code, 3 runs (42 to 138 atoms): 47 to 612 s each on 16 vCPUs (AMD EPYC, Intel Xeon).", "r²SCAN+rVV10 single point of a slab in our DFT code, 3 runs (42 to 138 atoms): 29 to 84 s each on 16 vCPUs (AMD EPYC, Intel Xeon)."]}